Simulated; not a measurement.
{"subject": "Diffusion of S in place of Al, with one Al vacancy, along the (101)[010] symmetric tilt boundary of CuAl2 (θ phase)", "series": ["Vacancies, alone or with a guest, diffusing along the (101)[010] symmetric tilt boundary of CuAl2 (θ phase), in which the moving element changes", "Diffusion of S in place of Al, with one Al vacancy, along grain boundaries of CuAl2 (θ phase), in which the boundary changes"], "method": "Plane-wave PAW r²SCAN, at a cutoff of 450 eV, with no spin–orbit coupling, zero-point energy, tunnelling or entropy. The periodic cell has 168 sites and one defect, 9.8 Å from its images. Its size is fixed, as are the atoms at its second boundary, 13.3 Å away. The perfect crystal's cell has 96 sites, and meshes that are about as dense. A learned potential proposed the defect's forms and the hops between them, some of several atoms at once, within about 4.5 Å of the boundary. An optimiser of ours then relaxed on r²SCAN's forces the forms that might be lowest, and the forms and saddles of the lowest routes, aiming at 0.03 eV/Å, on 4 k-points and with a Gaussian smearing of 0.25 eV. Those runs had no spin. It passed by those of the host's hops that the potential, corrected by the case's DFT results, put about 0.3 eV or more under their route's top. Hops in which atoms pass from site to site in a ring round the cell, or that take an antisite about half its width from the rest of the defect, were left out. Each relaxed hop was traced from end to end, in steps that move no atom by more than about 1 Å, so a short one may have no points but its ends and its top. No frequencies were calculated. Each energy is a single point on 23 k-points, with a search for lower electronic states, extrapolated from a smearing of 0.15 eV. There the program solves a few k-points and interpolates to the rest, and the search's trials take a coarser mesh. The other methods are such single points on r²SCAN's deciding structures, on 23 k-points, scaled to their own volume of CuAl2: PBEsol (360 eV, lengths × 1.0011) and RPBE (360 eV, lengths × 1.0199). Lengths, charges and moments are r²SCAN's. A route is a chain of hops that carries S on without end, at least partly along the named direction, and its migration barrier is its highest point over that defect's lowest form. A guest and its vacancy or extra atom travel together, within about half the cell's width, so routes on which they part are left out. Of the host's atoms only Al was sent from site to site, so forms and routes with antisites weren't sought, though any that turned up count. They could raise or lower the barrier. Each migration barrier counts from the lowest state in its own cell, so where the boundary binds the mover it can have a higher one than the crystal and still carry more.", "known_errors": "In random cases without a gap, a second search, twice as hard and on another potential, changed the easiest direction's value by 0.03 eV on average (2% of the mean value), and by over 0.1 eV in 4 of 32, and the other direction's by 0.02 eV on average (1% of the mean value), and by over 0.1 eV in 3 of 32. In tests, mostly of metals' grain boundaries, a new search in a cell of about twice the area changed the easiest direction's value by 0.15 eV on average (8% of the mean value), and by over 0.1 eV in 7 of 12, and the other direction's by 0.13 eV on average (6% of the mean value), and by over 0.1 eV in 3 of 11. One ordered boundary or interface at 0 K isn't a real one, which is more disordered and has many routes. ", "lab_check": "Too few measurements could be compared to pass or fail our migration barriers in conducting compounds. The mean error of r²SCAN was 1.56 eV for 3 loosely measured activation energies of guests in films of TiN (205% of their size, with all of ours too high). Such measurements disagree widely, and a film may have open gaps between its grains.", "clean_boundary": {"method": "r²SCAN", "crystal": "θ phase", "disorientation_deg": 77.37, "energy_J_m2": 0.232, "excess_volume_A": 0.16, "work_of_separation_J_m2": 2.21, "roomiest_hole_radius_A": 1.97, "roomiest_hole_radius_in_the_bulk_A": 1.85, "repeat_in_coincidence_cells": 1, "found_by": "A search of 2,770 trials on interatomic potentials, ranked by the learned PET-MAD, varied the grains' slide, the boundary's number of atoms and its repeat, at the crystal's composition. r²SCAN relaxed the lowest candidates, and this is the lowest of those that ended soundly, or the simplest that ties with it. Another form lies within 3% of its energy."}, "doubts": ["Some of these results are doubtful; see the notes after them."], "in_the_perfect_crystal": [{"defect": "S in place of Al, with one Al vacancy", "searched": {"PET-MAD": {"starts": 122, "forms": 43, "paths": 248}, "r²SCAN": {"forms": 5, "paths": 3, "further_tops_looked_at": 3}}, "forms": [{"form": "A", "S": {"neighbours_A": {"Al": [2.36, 2.37, 2.41], "Cu": [2.44, 2.45]}, "next_atom_beyond_those_A": 3.29, "Voronoi_volume_A3": 17.3, "from_the_nearest_Al_site_A": 1.11, "Bader_charge_e": -1.53}, "emptiest_Al_site_before_it_was_emptied": {"neighbours_A": {"Cu": [2.56, 2.56, 2.56, 2.56], "Al": [2.7, 2.85, 2.85, 3.07, 3.07, 3.07, 3.07, 3.19, 3.19, 3.19, 3.19]}, "next_atom_beyond_those_A": 4.24, "Voronoi_volume_A3": 15.6}, "nearest_atom_to_that_site_now_A": 2.43, "S_to_that_A": 2.43, "over_the_lowest_form_eV": {"r²SCAN": 0.0}}, {"form": "B", "S": {"neighbours_A": {"Al": [2.31, 2.38, 2.68], "Cu": [2.33, 2.57]}, "next_atom_beyond_those_A": 3.09, "Voronoi_volume_A3": 18.2, "from_the_nearest_Al_site_A": 1.2, "Bader_charge_e": -1.41}, "emptiest_Al_site_before_it_was_emptied": {"neighbours_A": {"Cu": [2.56, 2.56, 2.56, 2.56], "Al": [2.7, 2.85, 2.85, 3.07, 3.07, 3.07, 3.07, 3.19, 3.19, 3.19, 3.19]}, "next_atom_beyond_those_A": 4.24, "Voronoi_volume_A3": 15.6}, "nearest_atom_to_that_site_now_A": 1.96, "S_to_that_A": 1.96, "over_the_lowest_form_eV": {"r²SCAN": 0.01}}, {"form": "C", "S": {"neighbours_A": {"Al": [2.28, 2.38, 2.43], "Cu": [2.39]}, "next_atom_beyond_those_A": 2.82, "Voronoi_volume_A3": 17.0, "from_the_nearest_Al_site_A": 1.17, "Bader_charge_e": -1.6}, "emptiest_Al_site_before_it_was_emptied": {"neighbours_A": {"Cu": [2.56, 2.56, 2.56, 2.56], "Al": [2.7, 2.85, 2.85, 3.07, 3.07, 3.07, 3.07, 3.19, 3.19, 3.19, 3.19]}, "next_atom_beyond_those_A": 4.24, "Voronoi_volume_A3": 15.6}, "nearest_atom_to_that_site_now_A": 2.58, "S_to_that_A": 2.87, "over_the_lowest_form_eV": {"r²SCAN": 0.35}}], "main_hops": [{"hop": 1, "between_forms": ["B", "C"], "atoms_that_move_A": [["Al", 2.85], ["S", 0.85]], "S_at_the_top": {"neighbours_A": {"Al": [2.35, 2.36, 2.42, 2.74], "Cu": [2.47, 2.72]}, "next_atom_beyond_those_A": 3.26, "Voronoi_volume_A3": 17.1, "Bader_charge_e": -1.6}, "top_over_its_two_ends_eV": {"r²SCAN": [0.89, 0.55]}, "top_over_the_lowest_form_eV": {"r²SCAN": 0.9}}], "lowest_route_in_any_direction": {"hops_in_a_repeat": 14, "repeat_A": 4.8, "highest_hop": 1, "migration_barrier_eV": {"r²SCAN": 0.9, "PBEsol": 0.86, "RPBE": 0.8}}}], "at_the_boundary": [{"defect": "S in place of Al, with one Al vacancy", "searched": {"PET-MAD": {"starts": 579, "forms": 286, "paths": 955}, "r²SCAN": {"forms": 54, "paths": 27, "further_tops_looked_at": 42}}, "forms": [{"form": "A", "S": {"height_A": 0.0, "neighbours_A": {"Al": [2.33, 2.34, 2.4]}, "next_atom_beyond_those_A": 3.14, "Voronoi_volume_A3": 20.4, "from_the_nearest_Al_site_A": 0.92}, "emptiest_Al_site_before_it_was_emptied": {"height_A": 0.0, "neighbours_A": {"Cu": [2.4, 2.4, 2.46, 2.64], "Al": [2.68, 2.68, 2.9, 2.9, 2.98]}, "next_atom_beyond_those_A": 3.03, "Voronoi_volume_A3": 14.5}, "nearest_atom_to_that_site_now_A": 0.95, "S_to_that_A": 2.79, "host_atoms_well_off_their_sites": 1, "over_the_lowest_form_eV": {"r²SCAN": 0.0}}, {"form": "B", "S": {"height_A": 0.0, "neighbours_A": {"Al": [2.34, 2.34], "Cu": [2.42]}, "next_atom_beyond_those_A": 2.83, "Voronoi_volume_A3": 18.5, "from_the_nearest_Al_site_A": 0.8}, "emptiest_Al_site_before_it_was_emptied": {"height_A": 0.0, "neighbours_A": {"Cu": [2.4, 2.4, 2.46, 2.64], "Al": [2.68, 2.68, 2.9, 2.9, 2.98]}, "next_atom_beyond_those_A": 3.03, "Voronoi_volume_A3": 14.5}, "nearest_atom_to_that_site_now_A": 2.32, "S_to_that_A": 2.42, "over_the_lowest_form_eV": {"r²SCAN": 0.32}}, {"form": "C", "S": {"height_A": 0.13, "neighbours_A": {"Al": [2.29, 2.47, 2.77, 2.83], "Cu": [2.46, 2.56]}, "next_atom_beyond_those_A": 3.03, "Voronoi_volume_A3": 18.2, "from_the_nearest_Al_site_A": 1.16}, "emptiest_Al_site_before_it_was_emptied": {"height_A": 1.57, "neighbours_A": {"Cu": [2.56, 2.58, 2.58, 2.59], "Al": [2.9, 2.9, 2.96, 2.99, 3.03, 3.08, 3.09, 3.14, 3.19, 3.25, 3.25]}, "next_atom_beyond_those_A": 4.18, "Voronoi_volume_A3": 16.3}, "nearest_atom_to_that_site_now_A": 2.13, "S_to_that_A": 2.13, "over_the_lowest_form_eV": {"r²SCAN": 0.74}}], "main_hops": [{"hop": 1, "between_forms": ["C", "one that isn't listed"], "atoms_that_move_A": [["Al", 2.88]], "Al_at_the_top": {"height_A": 1.96, "neighbours_A": {"Cu": [2.35, 2.44], "Al": [2.53]}, "next_atom_beyond_those_A": 2.79, "Voronoi_volume_A3": 18.2}, "top_over_the_lowest_form_eV": {"r²SCAN": 1.29}}, {"hop": 2, "between_forms": ["one that isn't listed", "one that isn't listed"], "atoms_that_move_A": [["Cu", 2.23]], "Cu_at_the_top": {"height_A": 2.16, "neighbours_A": {"Cu": [2.41], "Al": [2.44, 2.53, 2.65]}, "next_atom_beyond_those_A": 2.98, "Voronoi_volume_A3": 18.0}, "top_over_the_lowest_form_eV": {"r²SCAN": 1.32}}, {"hop": 3, "between_forms": ["B", "C"], "atoms_that_move_A": [["Al", 3.17], ["S", 1.31]], "S_at_the_top": {"height_A": 0.16, "neighbours_A": {"Al": [2.25, 2.6, 2.67], "Cu": [2.33, 2.45]}, "next_atom_beyond_those_A": 2.89, "Voronoi_volume_A3": 16.6}, "top_over_its_two_ends_eV": {"r²SCAN": [1.03, 0.62]}, "top_over_the_lowest_form_eV": {"r²SCAN": 1.36}}, {"hop": 4, "between_forms": ["one that isn't listed", "one that isn't listed"], "atoms_that_move_A": [["Al", 1.87]], "Al_at_the_top": {"height_A": 0.88, "neighbours_A": {"S": [2.3], "Cu": [2.38, 2.9], "Al": [2.57, 2.78]}, "next_atom_beyond_those_A": 2.93, "Voronoi_volume_A3": 17.5}, "top_over_the_lowest_form_eV": {"r²SCAN": 1.37}}], "lowest_route_along_[010]": {"hops_in_a_repeat": 24, "repeat_A": {"[010]": 3.0, "[-101]": 3.84}, "highest_hop": 4, "migration_barrier_eV": {"r²SCAN": 1.37, "PBEsol": 1.34, "RPBE": 1.25}}, "lowest_route_along_[-101]": {"hops_in_a_repeat": 24, "repeat_A": {"[010]": 3.0, "[-101]": 3.84}, "highest_hop": 4, "migration_barrier_eV": {"r²SCAN": 1.37, "PBEsol": 1.34, "RPBE": 1.25}}}], "result": {"in the perfect crystal": {"migration_barrier_eV": {"r²SCAN": 0.9, "PBEsol": 0.86, "RPBE": 0.8}}, "along [010]": {"migration_barrier_eV": {"r²SCAN": 1.37, "PBEsol": 1.34, "RPBE": 1.25}}, "along [-101]": {"migration_barrier_eV": {"r²SCAN": 1.37, "PBEsol": 1.34, "RPBE": 1.25}}, "segregation_energy_eV_negative_if_bound": {"r²SCAN": -0.75, "PBEsol": -0.7, "RPBE": -0.77}, "easiest_top_over_the_lowest_state_in_the_perfect_crystal_eV": {"r²SCAN": 0.62, "PBEsol": 0.63, "RPBE": 0.48}, "easiest_direction_less_the_perfect_crystal_eV": {"r²SCAN": 0.47, "PBEsol": 0.48, "RPBE": 0.45}, "agreement": "The methods agree on the sign. In r²SCAN, PBEsol and RPBE the migration barrier is higher along the boundary. They span 0.03 eV, or 6% of the largest.", "with_the_segregation_energy_counted": {"about": "That difference plus the segregation energy is the change in the activation energy of the flux that this defect carries, while it's dilute and in equilibrium with the perfect crystal. A strongly bound one soon fills its sites, and then gains less. Another defect may carry more.", "easiest_direction_less_the_perfect_crystal_eV": {"r²SCAN": -0.28, "PBEsol": -0.23, "RPBE": -0.32}, "agreement": "The methods agree on the sign. In r²SCAN, PBEsol and RPBE that flux has a lower activation energy along the boundary. They span 0.09 eV, or 28% of the largest."}, "log10_rates": {"about": "The common logarithm of (kT/h) exp(−E/kT), per second, with that migration barrier as E. The prefactor is assumed, and entropies and correlation are left out, so it may be off by a few powers of ten. It's for a defect that is already there.", "at_100_C": {"easiest direction": {"r²SCAN": -5.6, "PBEsol": -5.2, "RPBE": -4.0, "spread": 1.6}, "perfect crystal": {"r²SCAN": 0.7, "PBEsol": 1.3, "RPBE": 2.1, "spread": 1.4}}, "at_400_C": {"easiest direction": {"r²SCAN": 2.9, "PBEsol": 3.1, "RPBE": 3.8, "spread": 0.9}, "perfect crystal": {"r²SCAN": 6.4, "PBEsol": 6.7, "RPBE": 7.2, "spread": 0.8}}}}, "structures": {"of": "S in place of Al, with one Al vacancy, at the boundary, relaxed in r²SCAN", "cell_A": [[9.0021, -3.8423, 0.0], [6.0014, 7.6847, 0.0], [0.0, 0.0, 26.5595]], "boundary_at_z_A": 13.28, "symbols": "Cu Cu Cu Cu Cu Cu Cu Cu Cu Cu Cu Cu Al Al Al Al Al Al Al Al Al Al Al Al Al Al Al Al Cu Cu Cu Cu Cu Cu Cu Cu Cu Cu Cu Cu Cu Cu Cu Cu Cu Cu Cu Cu Cu Cu Cu Cu Cu Cu Cu Cu Cu Cu Cu Cu Cu Cu Cu Cu Cu Cu Cu Cu Cu Cu Cu Cu Al Al Al Al Al Al Al Al Al Al Al Al Al Al Al Al Al Al Al Al Al Al Al Al Al Al Al Al Al Al Al Al Al Al Al Al Al Al Al Al Al Al Al Al Al Al Al Al Al Al Al Al Al Al Al Al Al Al Al Al Al Al Al Al Al Al Al Al Al Al Al Al Al Al Al Al Al Al Al Al Al Al Al Al Al Al Al Al Al Al Al Al Al Al S", "lowest_form_A": [[0.04, 6.2, 0.0], [-0.03, 0.06, 1.96], [-0.03, 0.06, 24.6], [6.04, 6.2, 0.0], [5.97, 0.06, 1.96], [5.97, 0.06, 24.6], [3.04, 10.04, 0.0], [2.97, 3.9, 1.96], [2.97, 3.9, 24.6], [9.04, 10.04, 0.0], [8.97, 3.9, 1.96], [8.97, 3.9, 24.6], [1.08, 3.94, 0.0], [-2.0, 4.81, 0.0], [-0.94, 2.45, 1.57], [-0.94, 2.45, 24.99], [7.08, 3.94, 0.0], [4.01, 4.81, 0.0], [5.07, 2.45, 1.57], [5.07, 2.45, 24.99], [4.08, 7.78, 0.0], [1.0, 8.65, 0.0], [2.07, 6.29, 1.57], [2.07, 6.29, 24.99], [10.08, 7.78, 0.0], [7.01, 8.65, 0.0], [8.07, 6.29, 1.57], [8.07, 6.29, 24.99], [0.0, 1.59, 3.81], [0.01, 3.09, 5.7], [0.02, 4.6, 7.57], [0.0, 6.09, 9.46], [0.01, 7.72, 11.31], [-0.1, 1.41, 13.28], [0.01, 7.71, 15.26], [0.0, 6.09, 17.1], [0.01, 4.59, 18.99], [0.01, 3.09, 20.86], [0.0, 1.59, 22.75], [6.0, 1.59, 3.81], [5.99, 3.08, 5.69], [6.0, 4.58, 7.55], [5.98, 6.1, 9.4], [5.97, 7.62, 11.26], [6.04, 1.53, 13.28], [5.97, 7.62, 15.31], [5.97, 6.1, 17.17], [6.0, 4.58, 19.01], [5.99, 3.08, 20.87], [6.0, 1.58, 22.75], [2.99, 5.43, 3.8], [3.0, 6.92, 5.68], [3.01, 8.43, 7.55], [3.05, 9.94, 9.42], [3.06, 11.46, 11.33], [3.0, 5.47, 13.28], [3.05, 11.46, 15.24], [3.05, 9.93, 17.15], [3.0, 8.42, 19.02], [3.0, 6.92, 20.88], [2.99, 5.43, 22.76], [9.0, 5.43, 3.81], [9.01, 6.94, 5.7], [9.01, 8.45, 7.58], [9.0, 9.94, 9.53], [9.0, 11.47, 11.42], [1.3, 3.53, 13.28], [9.01, 11.47, 15.15], [9.0, 9.93, 17.03], [9.01, 8.45, 18.97], [9.01, 6.93, 20.86], [9.0, 5.44, 22.75], [-0.9, 5.43, 2.36], [0.96, 3.92, 3.5], [-2.04, 3.09, 4.17], [-0.96, 5.43, 5.37], [2.06, 4.58, 6.04], [-2.03, 3.1, 7.22], [0.99, 2.27, 7.92], [2.05, 4.59, 9.15], [-0.92, 3.72, 9.76], [0.94, 2.26, 11.08], [0.98, 5.41, 11.69], [-1.14, 3.7, 13.29], [0.98, 5.4, 14.87], [0.94, 2.26, 15.48], [-0.92, 3.72, 16.8], [2.04, 4.59, 17.42], [0.99, 2.26, 18.64], [-2.03, 3.09, 19.34], [2.06, 4.58, 20.52], [-0.96, 5.43, 21.19], [-2.03, 3.09, 22.39], [0.96, 3.92, 23.06], [-0.9, 5.43, 24.2], [5.1, 5.43, 2.37], [6.97, 3.92, 3.5], [3.95, 3.08, 4.17], [5.04, 5.43, 5.35], [8.04, 4.58, 6.02], [3.96, 3.08, 7.26], [6.96, 2.24, 7.9], [8.06, 4.59, 9.04], [5.03, 3.76, 9.79], [6.94, 2.25, 10.92], [6.86, 5.19, 11.54], [4.82, 3.71, 13.27], [7.83, 3.25, 13.28], [6.88, 5.21, 15.03], [6.94, 2.25, 15.64], [5.03, 3.76, 16.77], [8.06, 4.59, 17.53], [6.96, 2.24, 18.66], [3.96, 3.08, 19.3], [8.04, 4.59, 20.54], [5.04, 5.43, 21.21], [3.95, 3.08, 22.39], [6.96, 3.92, 23.06], [5.1, 5.43, 24.2], [2.1, 9.28, 2.37], [3.97, 7.77, 3.5], [0.95, 6.93, 4.17], [2.05, 9.28, 5.35], [5.05, 8.43, 6.02], [0.96, 6.93, 7.22], [3.94, 6.07, 7.89], [5.06, 8.44, 9.06], [2.05, 7.6, 9.75], [3.91, 6.09, 10.94], [3.9, 9.06, 11.7], [1.7, 7.75, 13.29], [5.21, 6.61, 13.28], [3.9, 9.05, 14.87], [3.91, 6.09, 15.62], [2.05, 7.59, 16.81], [5.05, 8.44, 17.51], [3.94, 6.07, 18.68], [0.96, 6.93, 19.34], [5.05, 8.42, 20.54], [2.05, 9.28, 21.21], [0.95, 6.93, 22.39], [3.97, 7.77, 23.06], [2.1, 9.27, 24.2], [8.1, 9.28, 2.37], [9.97, 7.77, 3.5], [6.96, 6.93, 4.18], [8.05, 9.28, 5.37], [11.05, 8.43, 6.05], [6.96, 6.94, 7.21], [9.98, 6.1, 7.89], [11.04, 8.43, 9.12], [8.01, 7.6, 9.76], [9.98, 6.08, 10.78], [9.99, 9.12, 11.7], [10.9, 6.74, 13.28], [9.99, 9.12, 14.86], [9.98, 6.08, 15.78], [8.01, 7.6, 16.8], [11.04, 8.43, 17.44], [9.98, 6.09, 18.68], [6.97, 6.94, 19.35], [11.05, 8.43, 20.51], [8.05, 9.28, 21.18], [6.96, 6.93, 22.38], [9.96, 7.77, 23.06], [8.1, 9.27, 24.2], [8.8, 7.88, 13.28]], "top_of_the_easiest_route_A": [[0.04, 6.2, 0.0], [-0.03, 0.06, 1.96], [-0.03, 0.06, 24.6], [6.04, 6.2, 0.0], [5.97, 0.06, 1.96], [5.97, 0.06, 24.6], [3.04, 10.04, 0.0], [2.97, 3.9, 1.96], [2.97, 3.9, 24.6], [9.04, 10.04, 0.0], [8.97, 3.9, 1.96], [8.97, 3.9, 24.6], [1.08, 3.94, 0.0], [-2.0, 4.81, 0.0], [-0.94, 2.45, 1.57], [-0.94, 2.45, 24.99], [7.08, 3.94, 0.0], [4.01, 4.81, 0.0], [5.07, 2.45, 1.57], [5.07, 2.45, 24.99], [4.08, 7.78, 0.0], [1.0, 8.65, 0.0], [2.07, 6.29, 1.57], [2.07, 6.29, 24.99], [10.08, 7.78, 0.0], [7.01, 8.65, 0.0], [8.07, 6.29, 1.57], [8.07, 6.29, 24.99], [-0.0, 1.58, 3.82], [-0.01, 3.08, 5.7], [-0.03, 4.61, 7.54], [-0.04, 6.07, 9.46], [-0.03, 7.6, 11.29], [0.01, 1.49, 13.19], [0.06, 7.59, 15.24], [0.03, 6.07, 17.09], [0.03, 4.59, 18.98], [0.03, 3.08, 20.86], [0.01, 1.59, 22.74], [5.99, 1.58, 3.82], [5.97, 3.07, 5.7], [5.97, 4.54, 7.59], [5.97, 6.04, 9.44], [6.04, 7.56, 11.27], [5.98, 1.43, 13.25], [6.1, 7.64, 15.17], [6.04, 6.12, 17.08], [6.03, 4.6, 18.96], [6.02, 3.09, 20.85], [6.01, 1.59, 22.74], [2.99, 5.43, 3.82], [2.99, 6.92, 5.7], [2.98, 8.39, 7.58], [2.98, 9.89, 9.44], [3.16, 11.36, 11.33], [3.0, 5.27, 13.26], [3.08, 11.41, 15.26], [3.05, 9.9, 17.12], [3.04, 8.42, 18.99], [3.02, 6.93, 20.86], [3.01, 5.43, 22.75], [8.99, 5.43, 3.82], [8.98, 6.93, 5.71], [8.97, 8.45, 7.62], [8.9, 9.98, 9.6], [9.83, 13.75, 10.89], [9.02, 5.27, 13.26], [9.02, 11.47, 15.17], [9.0, 9.96, 17.07], [9.04, 8.44, 18.96], [9.02, 6.93, 20.85], [9.01, 5.43, 22.74], [-0.91, 5.43, 2.37], [0.96, 3.92, 3.51], [-2.05, 3.07, 4.17], [-0.98, 5.43, 5.36], [2.05, 4.57, 6.07], [-2.08, 3.07, 7.21], [0.94, 2.27, 7.93], [2.02, 4.58, 9.2], [-1.03, 3.77, 9.67], [0.71, 2.19, 10.83], [1.01, 5.32, 11.71], [-1.05, 3.7, 13.34], [0.94, 5.18, 14.82], [0.97, 2.3, 15.41], [-0.89, 3.7, 16.77], [2.08, 4.61, 17.43], [1.0, 2.26, 18.63], [-2.0, 3.08, 19.33], [2.07, 4.58, 20.51], [-0.94, 5.44, 21.19], [-2.03, 3.08, 22.38], [0.97, 3.93, 23.05], [-0.9, 5.43, 24.19], [5.1, 5.43, 2.37], [6.96, 3.91, 3.51], [3.94, 3.08, 4.18], [5.04, 5.42, 5.37], [8.03, 4.57, 6.05], [3.92, 3.07, 7.31], [6.88, 2.18, 7.92], [8.02, 4.58, 9.09], [4.84, 3.81, 9.86], [6.81, 2.22, 10.89], [6.84, 5.12, 11.68], [5.14, 3.87, 13.7], [8.02, 2.82, 13.27], [7.08, 5.3, 14.9], [6.93, 2.22, 15.65], [5.05, 3.79, 16.76], [8.08, 4.59, 17.45], [7.01, 2.26, 18.66], [3.98, 3.1, 19.3], [8.07, 4.59, 20.51], [5.06, 5.43, 21.19], [3.97, 3.09, 22.38], [6.97, 3.93, 23.05], [5.11, 5.43, 24.19], [2.09, 9.28, 2.37], [3.96, 7.77, 3.5], [0.94, 6.92, 4.18], [2.03, 9.27, 5.37], [5.04, 8.41, 6.04], [0.95, 6.92, 7.26], [3.93, 6.04, 7.94], [5.03, 8.37, 9.06], [2.05, 7.52, 9.81], [3.96, 8.96, 11.62], [1.96, 7.51, 13.34], [4.91, 6.73, 13.18], [4.04, 9.04, 14.89], [3.95, 6.11, 15.6], [2.07, 7.58, 16.78], [5.11, 8.44, 17.44], [4.0, 6.09, 18.64], [0.99, 6.93, 19.32], [5.08, 8.42, 20.52], [2.06, 9.27, 21.2], [0.97, 6.93, 22.39], [3.98, 7.77, 23.05], [2.11, 9.27, 24.19], [8.1, 9.27, 2.37], [9.96, 7.76, 3.51], [6.95, 6.92, 4.18], [8.04, 9.27, 5.38], [11.01, 8.43, 6.06], [6.95, 6.9, 7.26], [9.95, 6.08, 7.9], [10.93, 8.43, 9.27], [8.05, 7.57, 9.79], [9.93, 6.03, 10.9], [8.54, 10.78, 12.4], [7.71, 7.34, 13.15], [11.19, 6.49, 13.27], [10.14, 9.16, 15.1], [9.96, 6.08, 15.64], [8.07, 7.61, 16.76], [11.12, 8.39, 17.53], [9.99, 6.07, 18.65], [6.99, 6.94, 19.31], [11.07, 8.43, 20.51], [8.06, 9.27, 21.18], [6.97, 6.93, 22.38], [9.98, 7.77, 23.05], [8.11, 9.27, 24.19], [3.52, 1.1, 12.94]]}, "notes_on_the_results": {"doubts": ["For S in place of Al, with one Al vacancy, at the boundary: its route along [010] passes a form with an atom on another element's site, and such routes weren't sought systematically.", "For S in place of Al, with one Al vacancy, at the boundary: its route along [-101] passes a form with an atom on another element's site, and such routes weren't sought systematically."]}, "run_times": ["search for forms and paths on the learned potential PET-MAD, 2 runs (167 atoms): 41 to 9,136 s each on 16 vCPUs (AMD EPYC, AMD EPYC 9755).", "r²SCAN relaxations of forms, paths and saddles in the DFT code, 27 runs (167 atoms): 13 to 115 s each on one H100.", "force constants on the learned potential PET-MAD, from which DFT's optimiser starts, 21 runs (167 atoms): 41 to 415 s each on 8 vCPUs (AMD EPYC, AMD EPYC 9755, Intel Xeon).", "search for forms and paths on the learned potential PET-MAD, 21 runs (95 to 167 atoms): 3 to 1,179 s each on 8 vCPUs (AMD EPYC, AMD EPYC 9755, Intel Xeon).", "r²SCAN single point, with a search for lower electronic states, in the DFT code, 7 runs (167 atoms): 29 to 34 s each on one H100.", "PBEsol stresses of the perfect crystal, for its lattice, in the DFT code (6 atoms): 51 s on 16 vCPUs (AMD EPYC).", "PBEsol single point, with a search for lower electronic states, in the DFT code, 3 runs (167 atoms): 22 to 28 s each on one H100.", "RPBE stresses of the perfect crystal, for its lattice, in the DFT code (6 atoms): 49 s on 16 vCPUs (AMD EPYC).", "RPBE single point, with a search for lower electronic states, in the DFT code, 3 runs (167 atoms): 19 to 22 s each on one H100.", "r²SCAN single point, with a search for lower electronic states, in the DFT code (168 atoms): 33 s on one H200.", "PBEsol single point, with a search for lower electronic states, in the DFT code (168 atoms): 17 s on one H200.", "RPBE single point, with a search for lower electronic states, in the DFT code (168 atoms): 19 s on one H200.", "r²SCAN relaxations of forms, paths and saddles in the DFT code, 7 runs (95 atoms): 301 to 594 s each on 8 vCPUs (AMD EPYC, Intel Xeon).", "r²SCAN single point, with a search for lower electronic states, in the DFT code, 5 runs (95 to 96 atoms): 247 to 838 s each on 8 vCPUs (AMD EPYC, AMD EPYC 9755, Intel Xeon).", "PBEsol single point, with a search for lower electronic states, in the DFT code, 4 runs (95 to 96 atoms): 120 to 227 s each on 8 vCPUs (AMD EPYC, AMD EPYC 9755).", "RPBE single point, with a search for lower electronic states, in the DFT code, 4 runs (95 to 96 atoms): 129 to 284 s each on 8 vCPUs (AMD EPYC, Intel Xeon)."]}